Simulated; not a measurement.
{"formula": "Ba2Ni2Al", "space_group": "C2/c", "property": "Bader charges", "method": {"name": "r²SCAN, with Bader's analysis of the density", "program": "our DFT code", "known_error": "In our tests on over 100 crystals, our DFT code's and VASP's mean charges of an element differed by 0.01 e in the median, and by about 0.3 e at most, in perchlorates, where our DFT code's match a calculation with all the electrons."}, "notes": ["A Bader charge is not an oxidation state: in a salt it's usually smaller, and in an alloy it also counts how the atoms share the space.", "Our own script averages the atoms' charges, and gives any maximum of the density on a bond between two like atoms of a non-metal or metalloid to those atoms.", "Electrons between the atoms, as in an electride, count as an atom's unless the density has a maximum there."], "structure": {"cell": {"a": 10.865, "b": 6.182, "c": 8.024, "beta": 103.85}, "sites": [["Ba", "8f", 0.1554, 0.1177, 0.1579], ["Ni", "8f", 0.0958, 0.3963, 0.5076], ["Al", "4e", 0, 0.6, 0.25]], "relaxed_in": "r²SCAN", "starting_structure": "a guess, made by putting other elements into a structure that a learned potential had relaxed, and scaling its cell"}, "values": {"mean_charges_e": {"Ba": 1.05, "Ni": -1.43, "Al": 0.75}, "mean_basin_volumes_Å3": {"Ba": 29.4, "Ni": 26.8, "Al": 18.4}}, "ground_state": {"method": "r²SCAN", "program": "our DFT code", "energy_above_hull_meV_per_atom": 229, "magnetic_order": "none"}, "run_times": {"this_property": ["Our DFT code, r²SCAN single point with Bader charges (10 atoms, 384 k-points, spin-polarised): 84 s on 16 vCPUs (AMD EPYC)."]}}